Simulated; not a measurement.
{"series": "The clean faces of CoSi2 in Fm-3m (225)", "what_changes": "the face and its ending", "about": "These values are gathered from the members' own records, and the series may have further members that aren't given here. A pair of members is compared in the methods that have both. The methods disagree on it if two put it in opposite orders, each by more than any stated margin, and it's otherwise too close to tell if one is within that margin. Signs are counted likewise. A percentage is null where the mean size is within the margin. Agreement between methods doesn't show that they're right.", "quantities": [{"quantity": "the surface energy, in J/m²", "methods_and_checks": ["Plane-wave PAW DFT, with no Hubbard U or spin–orbit coupling. rev-vdW-DF2 made the structures, and the other functionals are single points on those. Each energy had a search for lower electronic states, and is extrapolated to no smearing. optB88-vdW is close kin to rev-vdW-DF2, so their agreement shows little, and RPBE has no dispersion, which leaves layered and molecular crystals strained or unbound. Each slab is at least 12 Å thick, with the same ending on both sides and its middle held, and was shaken and relaxed in the face's smallest cell, so no larger reconstruction was searched. optB88-vdW and RPBE have spin on a slab only where rev-vdW-DF2 found a moment. Only up to nine faces with the smallest cells were tried, and none whose two sides can't be alike. Surface energies are at the middle of the range of chemical potentials, whose limits are where the film lies beside its neighbours among the solids that were calculated, by each functional's static energies. The indices are those of a cell with sides of 5.349, 5.349 and 5.349 Å. These surface energies and work functions haven't been checked against measurements."], "members": [{"member": "(111), ending 1, whose outer planes as cut, with their depths in Å, are Si 0.0; Co 0.8; Si 1.5; Si 3.1", "rev-vdW-DF2": 1.64, "r²SCAN+rVV10": 1.91, "optB88-vdW": 1.51, "RPBE": 1.3}, {"member": "(331), ending 1, whose outer planes as cut, with their depths in Å, are Si 0.0; Co 0.3; Si 0.6; Si 1.2", "rev-vdW-DF2": 1.84, "r²SCAN+rVV10": 2.11, "optB88-vdW": 1.7, "RPBE": 1.47}, {"member": "(110), whose outer planes as cut, with their depths in Å, are CoSi2 0.0; CoSi2 1.9; CoSi2 3.8; CoSi2 5.7", "rev-vdW-DF2": 1.9, "r²SCAN+rVV10": 2.18, "optB88-vdW": 1.76, "RPBE": 1.52}, {"member": "(311), ending 3, whose outer planes as cut, with their depths in Å, are Si 0.0; Si 0.8; Co 1.2; Si 1.6", "rev-vdW-DF2": 1.9, "r²SCAN+rVV10": 2.17, "optB88-vdW": 1.82, "RPBE": 1.57}, {"member": "(221), ending 2, whose outer planes as cut, with their depths in Å, are Si2 0.0; Co 0.4; Si2 0.9; Co 1.3", "rev-vdW-DF2": 1.91, "r²SCAN+rVV10": 2.22, "optB88-vdW": 1.79, "RPBE": 1.56}, {"member": "(210), ending 2, whose outer planes as cut, with their depths in Å, are Si2 0.0; Co 0.6; Si2 1.2; Co 1.8", "rev-vdW-DF2": 1.95, "r²SCAN+rVV10": 2.24, "optB88-vdW": 1.85, "RPBE": 1.59}, {"member": "(100), ending 2, whose outer planes as cut, with their depths in Å, are Si2 0.0; Co 1.3; Si2 2.7; Co 4.0", "rev-vdW-DF2": 1.99, "r²SCAN+rVV10": 2.28, "optB88-vdW": 1.96, "RPBE": 1.68}, {"member": "(111), ending 3, whose outer planes as cut, with their depths in Å, are Si 0.0; Si 1.5; Co 2.3; Si 3.1", "rev-vdW-DF2": 2.0, "r²SCAN+rVV10": 2.4, "optB88-vdW": 1.93, "RPBE": 1.71}, {"member": "(331), ending 3, whose outer planes as cut, with their depths in Å, are Si 0.0; Si 0.6; Co 0.9; Si 1.2", "rev-vdW-DF2": 2.03, "r²SCAN+rVV10": 2.37, "optB88-vdW": 1.91, "RPBE": 1.67}, {"member": "(211), whose outer planes as cut, with their depths in Å, are CoSi2 0.0; CoSi2 1.1; CoSi2 2.2; CoSi2 3.3", "rev-vdW-DF2": 2.06, "r²SCAN+rVV10": 2.37, "optB88-vdW": 1.91, "RPBE": 1.7}, {"member": "(311), ending 1, whose outer planes as cut, with their depths in Å, are Si 0.0; Co 0.4; Si 0.8; Si 1.6", "rev-vdW-DF2": 2.2, "r²SCAN+rVV10": 2.53, "optB88-vdW": 2.03, "RPBE": 1.81}, {"member": "(221), ending 1, whose outer planes as cut, with their depths in Å, are Co 0.0; Si2 0.4; Co 0.9; Si2 1.3", "rev-vdW-DF2": 2.21, "r²SCAN+rVV10": 2.52, "optB88-vdW": 2.02, "RPBE": 1.81}, {"member": "(310), whose outer planes as cut, with their depths in Å, are CoSi2 0.0; CoSi2 0.8; CoSi2 1.7; CoSi2 2.5", "rev-vdW-DF2": 2.3, "r²SCAN+rVV10": 2.61, "optB88-vdW": 2.14, "RPBE": 1.9}, {"member": "(331), ending 2, whose outer planes as cut, with their depths in Å, are Co 0.0; Si 0.3; Si 0.9; Co 1.2", "rev-vdW-DF2": 2.41, "r²SCAN+rVV10": 2.75, "optB88-vdW": 2.2, "RPBE": 2.0}, {"member": "(210), ending 1, whose outer planes as cut, with their depths in Å, are Co 0.0; Si2 0.6; Co 1.2; Si2 1.8", "rev-vdW-DF2": 2.49, "r²SCAN+rVV10": 2.83, "optB88-vdW": 2.29, "RPBE": 2.06}, {"member": "(311), ending 2, whose outer planes as cut, with their depths in Å, are Co 0.0; Si 0.4; Si 1.2; Co 1.6", "rev-vdW-DF2": 2.55, "r²SCAN+rVV10": 2.89, "optB88-vdW": 2.33, "RPBE": 2.12}, {"member": "(100), ending 1, whose outer planes as cut, with their depths in Å, are Co 0.0; Si2 1.3; Co 2.7; Si2 4.0", "rev-vdW-DF2": 2.99, "r²SCAN+rVV10": 3.39, "optB88-vdW": 2.73, "RPBE": 2.53}, {"member": "(111), ending 2, whose outer planes as cut, with their depths in Å, are Co 0.0; Si 0.8; Si 2.3; Co 3.1", "rev-vdW-DF2": 3.1, "r²SCAN+rVV10": 3.56, "optB88-vdW": 2.76, "RPBE": 2.61}], "agreement": {"margin": 0.03, "all methods": {"on_each_member's_sign": {"agree": 18, "disagree": 0}, "on_each_pair's_order": {"agree": 140, "disagree": 2, "too_close_to_tell": 11}}, "r²SCAN+rVV10 against rev-vdW-DF2": {"on_each_member's_sign": {"agree": 18, "disagree": 0}, "on_each_pair's_order": {"agree": 144, "disagree": 0, "too_close_to_tell": 9}, "mean_difference": 0.326, "mean_absolute_difference_as_percent_of_the_mean_size": 14.8, "mean_absolute_difference_in_changes_between_members_as_percent_of_their_mean_size": 13.0}, "optB88-vdW against rev-vdW-DF2": {"on_each_member's_sign": {"agree": 18, "disagree": 0}, "on_each_pair's_order": {"agree": 141, "disagree": 2, "too_close_to_tell": 10}, "mean_difference": -0.157, "mean_absolute_difference_as_percent_of_the_mean_size": 7.2, "mean_absolute_difference_in_changes_between_members_as_percent_of_their_mean_size": 19.2}, "RPBE against rev-vdW-DF2": {"on_each_member's_sign": {"agree": 18, "disagree": 0}, "on_each_pair's_order": {"agree": 141, "disagree": 0, "too_close_to_tell": 12}, "mean_difference": -0.381, "mean_absolute_difference_as_percent_of_the_mean_size": 17.4, "mean_absolute_difference_in_changes_between_members_as_percent_of_their_mean_size": 13.8}}}]}